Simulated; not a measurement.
{"material": "Im-3m Mo(110) on Pnma CaZrO₃(100)", "family": "metals on semiconductors and insulators", "design": {"substrate": "CaZrO3", "film": "Mo", "fit": 1}, "method": "One abrupt interface between two stoichiometric slabs in vacuum, at 0 K, with the film strained to the substrate. Indices are on the axes of each space group's standard setting. Each crystal was relaxed beforehand in r²SCAN+rVV10 in VASP. The learned potential PET-MAD ranked its faces and endings, and with D3 chose the arrangement, and but for magnetic metals and some other magnets set the film's thinning and inner displacements and each slab's far face, which DFT holds as they are. r²SCAN+rVV10 in our DFT code (PAW, 480 eV, dipole correction) relaxed up to 6 Å on each side of the interface, and the same atoms of each slab alone, for up to three pairs of endings. The values are those of the pair with the highest work of separation less the cost of its two cuts, which is the potential's less what the bare slabs gain in DFT. Band edges are those of the unstrained bulk crystals in HSE06, plus any spin–orbit shift from r²SCAN in VASP, lined up by the atoms' potentials in each slab's middle, and followed to the interface along any field there.", "check_against_measurements": {"summary": "The barriers were compared with published measurements on 249 pairs, whatever face was measured and with a pair's two barriers related by its measured gap, and were 0.45 eV off for electrons and 0.53 for holes (root mean square), with the largest misses on wide gaps. Their differences between two substrates under one metal beat predicting none, though for electrons only narrowly without the gaps of over 5 eV, but those between two metals on one substrate didn't: they were 0.44 eV off against 0.38, though 70% of those measured at 0.2 eV or more had the right sign. The works were compared with those of 62 pairs, mostly from liquid drops on ceramics or glass and then raised by 28% (the median by which the solid metals' calculated surface energies exceed their liquids' measured surface tensions), and were 0.76 J/m² too high on average, most of all on nitrides, SiC and diamond, and their differences were worse than predicting none (1.04 against 0.54 J/m²). The dipole is unchecked. Where two metals' barriers were calculated to differ by 0.65 eV or more, the measured difference was typically a third of that, so a ranking of metals is the calculation's, and may not hold in real contacts. The 25 electron barriers that were calculated at 0.6 eV or less, with 1.5 eV or more for holes, were 0.5 eV too low on average. About a fifth of the library was added after this comparison: most of its magnets, ordered alloys and semimetals, every crystal of over 24 atoms, and those with Pr, Nd or a noble gas. Eleven electron barriers with those metals, seven of them Cr's, were then 0.77 eV off, or 0.43 without Cr on BN, which was 2.2 eV too low. Three more were stopped unfinished.", "properties": {"electron barrier": {"bar": "missed, with an error in a change of substrate of 0.63 eV, against a bar of 0.40 and 1.31 for predicting no change", "least_change_taken_as_resolved": "0.65 eV"}, "hole barrier": {"bar": "missed, with an error in a change of substrate of 0.80 eV, against a bar of 0.40 and 1.71 for predicting no change", "least_change_taken_as_resolved": "0.8 eV"}}, "failed": {"a barrier's change between two metals on one substrate": "an error of 0.44 eV, against a bar of 0.40 and 0.38 for predicting no change", "work of separation": "an error in a change of 1.04 J/m², against a bar of 0.45 and 0.54 for predicting no change"}}, "warnings": ["Nothing tests how far the two crystals would react in time, or whether this interface could be grown. Other faces, endings or oxygen contents can give very different values."], "caution": "Some of these results are doubtful; see the notes after them.", "substrate": {"formula": "CaZrO3", "space_group": "Pnma", "lattice_lengths_A": [5.766, 7.999, 5.572], "face": "(100)", "cells_in_the_ending": 1, "outer_planes_before_relaxing": "O₂, CaO at 0.9 Å, Zr₂O at 1.2 Å, Ca at 1.5 Å", "on_the_relaxed_bare_face": "each element's outermost atom lies at a depth of 0.0 Å for O, 0.7 Å for Ca and 0.9 Å for Zr", "hse06_gap_eV": 5.63, "r2scan_rvv10_gap_without_spin_orbit_coupling_eV": 4.57, "spin_orbit_coupling_included": true, "bare_ionisation_energy_eV": 7.5, "bare_electron_affinity_eV": 1.87}, "film": {"formula": "Mo", "space_group": "Im-3m", "lattice_lengths_A": [3.149, 3.149, 3.149], "face": "(110)", "cells_in_the_ending": 1, "outer_planes_before_relaxing": "Mo, Mo at 2.2 Å", "note": "The lattice lengths are the unstrained crystal's, and the bare levels the strained film's.", "bare_work_function_eV": 4.55}, "fit": "6 cells of Mo(110) on 1 of CaZrO₃(100), with [1-1-1] along [001], in 44.6 Å² and 106 atoms; the film is strained by +3.7% and +2.2% in the plane and −2.2% along its normal", "values": {"electron_barrier_eV": 1.1, "hole_barrier_eV": 4.53, "work_of_separation_J_per_m2": 2.07, "shortest_distance_across_A": 2.16, "interface_dipole_eV": 1.58}, "standard_errors": {}, "definitions": {"electron_barrier_eV": "The substrate's conduction edge less the Fermi level.", "hole_barrier_eV": "The Fermi level less the substrate's valence edge.", "work_of_separation_J_per_m2": "The energy to part the interface into two relaxed slabs, with the film still strained.", "shortest_distance_across_A": "The shortest distance between an atom of the substrate and one of the film.", "interface_dipole_eV": "How far joining raises the film's levels against the substrate's, from where a common vacuum level puts them."}, "search": ["the learned potential PET-MAD, with D3's dispersion, relaxed 32 placings, and has a work of separation of 2.20 J/m² for this one", "CaZrO₃ ends, before relaxing and in one cell of its face, in O₂, CaO at 0.9 Å, Zr₂O at 1.2 Å, Ca at 1.5 Å"], "other_endings": [], "bonding": "shortest distance across 2.16 Å (Mo–O, the film's atom first); contacts within 1.17 times their covalent radii and 0.7 Å of both atoms' shortest: Mo–O 11.2 per nm² at 2.16–2.26 Å, Mo–Zr 4.5 per nm² at 2.85–3.14 Å, Mo–Ca 2.2 per nm² at 3.36 Å", "structure": {"cell_A": [[5.572, 0.0, 0.0], [0.0, 7.999, 0.0], [0.0, 0.0, 44.8]], "symbols": "O O Ca O Zr Zr O Ca O O O O Ca O Zr Zr O Ca O O O O Ca O Zr Zr O Ca O O O O Ca O Zr Zr O Ca O O O O Ca O Zr Zr O Ca O O O O Ca O Zr Zr O Ca O O O O Ca O Zr Zr O Ca O O Mo Mo Mo Mo Mo Mo Mo Mo Mo Mo Mo Mo Mo Mo Mo Mo Mo Mo Mo Mo Mo Mo Mo Mo Mo Mo Mo Mo Mo Mo Mo Mo Mo Mo Mo Mo", "substrate_atoms": 70, "positions_from_the_learned_potential_A": [[3.7, 3.87, 6.63], [3.7, 0.14, 6.63], [2.91, 6.0, 7.31], [0.54, 2.0, 7.12], [5.4, 0.1, 7.54], [5.4, 3.9, 7.54], [5.25, 6.0, 7.59], [2.72, 2.01, 7.58], [1.7, 4.42, 8.61], [1.7, 7.57, 8.61], [4.57, 3.58, 9.3], [4.57, 0.41, 9.31], [0.1, 6.0, 10.03], [2.19, 2.0, 10.07], [2.75, 0.0, 10.33], [2.75, 4.0, 10.33], [3.39, 6.0, 10.52], [5.5, 2.0, 10.72], [1.12, 4.47, 11.52], [1.12, 7.53, 11.52], [3.88, 3.55, 12.08], [3.88, 0.45, 12.08], [2.71, 6.0, 12.93], [0.6, 2.0, 12.99], [0.0, 0.0, 13.23], [0.0, 4.0, 13.23], [4.97, 6.0, 13.47], [2.86, 2.0, 13.53], [1.69, 4.45, 14.38], [1.69, 7.54, 14.38], [4.48, 3.55, 14.96], [4.48, 0.45, 14.96], [0.08, 6.0, 15.81], [2.19, 2.0, 15.88], [2.79, 0.0, 16.12], [2.79, 4.0, 16.12], [3.38, 6.0, 16.35], [5.5, 2.0, 16.42], [1.1, 4.45, 17.27], [1.1, 7.54, 17.27], [3.88, 3.55, 17.85], [3.88, 0.45, 17.85], [2.71, 6.0, 18.7], [0.6, 2.0, 18.76], [0.0, 0.0, 19.0], [0.0, 4.0, 19.0], [4.97, 6.0, 19.24], [2.86, 2.0, 19.3], [1.69, 4.45, 20.15], [1.69, 7.54, 20.15], [4.47, 3.55, 20.72], [4.48, 0.44, 20.74], [0.08, 5.98, 21.58], [2.23, 1.99, 21.69], [2.79, 7.97, 21.86], [2.78, 4.02, 21.88], [3.42, 6.0, 22.09], [5.51, 2.03, 22.08], [1.12, 4.46, 23.05], [1.15, 7.47, 23.08], [3.88, 3.64, 23.62], [3.86, 0.33, 23.65], [2.75, 6.02, 24.41], [0.51, 1.99, 24.27], [5.56, 0.01, 24.77], [5.57, 3.95, 24.81], [5.05, 5.97, 25.11], [2.7, 2.01, 24.78], [1.83, 4.31, 25.83], [1.83, 7.93, 25.9], [0.42, 4.45, 38.17], [1.35, 3.12, 36.13], [0.42, 4.46, 33.94], [1.36, 3.13, 31.78], [0.41, 4.47, 29.56], [1.27, 3.13, 27.52], [1.35, 7.12, 38.17], [2.28, 5.79, 36.13], [1.35, 7.12, 33.94], [2.29, 5.78, 31.77], [1.34, 7.09, 29.55], [2.4, 5.65, 27.48], [2.28, 1.79, 38.17], [3.21, 0.45, 36.13], [2.28, 1.79, 33.94], [3.2, 0.44, 31.77], [2.29, 1.78, 29.59], [3.26, 0.47, 27.45], [3.21, 4.45, 38.17], [4.14, 3.12, 36.13], [3.21, 4.46, 33.94], [4.15, 3.11, 31.78], [3.22, 4.46, 29.57], [4.26, 2.99, 27.56], [4.14, 7.12, 38.17], [5.07, 5.79, 36.13], [4.13, 7.12, 33.94], [5.07, 5.79, 31.77], [4.14, 7.14, 29.56], [4.87, 5.82, 27.32], [5.07, 1.79, 38.17], [0.42, 0.45, 36.13], [5.06, 1.79, 33.94], [0.43, 0.43, 31.79], [5.07, 1.79, 29.64], [0.48, 0.45, 27.53]], "relaxed_positions_A": [[3.7, 3.87, 6.63], [3.7, 0.14, 6.63], [2.91, 6.0, 7.31], [0.54, 2.0, 7.12], [5.4, 0.1, 7.54], [5.4, 3.9, 7.54], [5.25, 6.0, 7.59], [2.72, 2.01, 7.58], [1.7, 4.42, 8.61], [1.7, 7.57, 8.61], [4.57, 3.58, 9.3], [4.57, 0.41, 9.31], [0.1, 6.0, 10.03], [2.19, 2.0, 10.07], [2.75, 0.0, 10.33], [2.75, 4.0, 10.33], [3.39, 6.0, 10.52], [5.5, 2.0, 10.72], [1.12, 4.47, 11.52], [1.12, 7.53, 11.52], [3.88, 3.55, 12.08], [3.88, 0.45, 12.08], [2.71, 6.0, 12.93], [0.6, 2.0, 12.99], [0.0, 0.0, 13.23], [0.0, 4.0, 13.23], [4.97, 6.0, 13.47], [2.86, 2.0, 13.53], [1.69, 4.45, 14.38], [1.69, 7.54, 14.38], [4.48, 3.55, 14.96], [4.48, 0.45, 14.96], [0.08, 6.0, 15.81], [2.19, 2.0, 15.88], [2.79, 0.0, 16.12], [2.79, 4.0, 16.12], [3.38, 6.0, 16.35], [5.5, 2.0, 16.42], [1.1, 4.45, 17.27], [1.1, 7.54, 17.27], [3.88, 3.55, 17.85], [3.88, 0.45, 17.85], [2.71, 6.0, 18.7], [0.6, 2.0, 18.76], [0.0, 0.0, 19.0], [0.0, 4.0, 19.0], [4.97, 6.0, 19.24], [2.86, 2.0, 19.3], [1.69, 4.45, 20.15], [1.69, 7.54, 20.15], [4.47, 3.54, 20.71], [4.48, 0.46, 20.73], [0.1, 5.97, 21.6], [2.23, 1.99, 21.7], [2.8, 7.97, 21.86], [2.78, 4.02, 21.89], [3.42, 5.99, 22.08], [5.51, 2.04, 22.11], [1.13, 4.45, 23.04], [1.16, 7.46, 23.08], [3.89, 3.63, 23.61], [3.88, 0.33, 23.64], [2.75, 6.02, 24.42], [0.52, 1.98, 24.29], [5.58, -0.02, 24.76], [5.56, 3.93, 24.84], [5.05, 5.97, 25.08], [2.7, 2.0, 24.73], [1.78, 4.41, 25.84], [1.84, 7.95, 25.9], [0.45, 4.45, 38.19], [1.38, 3.11, 36.14], [0.45, 4.45, 33.95], [1.38, 3.13, 31.79], [0.45, 4.46, 29.58], [1.32, 3.14, 27.54], [1.38, 7.11, 38.19], [2.31, 5.78, 36.14], [1.38, 7.12, 33.95], [2.3, 5.78, 31.77], [1.36, 7.1, 29.57], [2.45, 5.64, 27.5], [2.31, 1.78, 38.19], [3.24, 0.45, 36.14], [2.31, 1.78, 33.95], [3.23, 0.45, 31.78], [2.31, 1.75, 29.62], [3.27, 0.5, 27.46], [3.24, 4.45, 38.19], [4.17, 3.11, 36.14], [3.24, 4.45, 33.95], [4.18, 3.11, 31.8], [3.24, 4.44, 29.61], [4.25, 3.0, 27.55], [4.17, 7.11, 38.19], [5.1, 5.78, 36.14], [4.17, 7.12, 33.95], [5.08, 5.8, 31.77], [4.16, 7.13, 29.59], [4.87, 5.77, 27.33], [5.1, 1.78, 38.19], [0.45, 0.45, 36.14], [5.09, 1.78, 33.95], [0.45, 0.44, 31.79], [5.09, 1.79, 29.66], [0.45, 0.46, 27.53]], "largest_force_eV_per_A": 0.051}, "notes_on_the_results": {"known_limit": "Against measurements of liquid metals on crystals with a gap, this method's works of separation did worse than predicting no change. They are those of ideal, clean faces, and can be many times the measured ones, above all on diamond, SiC and nitrides. "}, "run_times": ["structure search with the learned potential PET-MAD and D3 (106 atoms): 238 s on 16 vCPUs (AMD EPYC).", "r²SCAN+rVV10 potentials and edges of a bulk crystal in our DFT code (20 atoms): 6 s on 16 vCPUs (AMD EPYC).", "HSE06 band edges of a bulk crystal in our DFT code (20 atoms): 22 s on 60 vCPUs (AMD EPYC).", "r²SCAN+rVV10 relaxation of a slab in our DFT code, 3 runs (36 to 106 atoms): 19 to 287 s each on 16 vCPUs (AMD EPYC).", "r²SCAN+rVV10 single point of a slab in our DFT code, 3 runs (36 to 106 atoms): 27 to 147 s each on 16 vCPUs (AMD EPYC)."]}